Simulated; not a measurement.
{"formula": "RbCmP4O12", "space_group": "C2/c", "property": "orbital make-up of the electronic states", "method": {"name": "r²SCAN, with Löwdin's projections of the states", "program": "our DFT code", "known_error": "In our tests on 61 crystals, our DFT code and VASP agreed within 0.05 eV on a centre and 1 point on a share nine times in ten, but another choice of orbitals often changes a share by 10 to 60% of itself, and typically moves a centre by 0.1 eV, or by 0.3 for an early metal's d and 0.7 for a metal's p."}, "notes": ["Our DFT code projects the states on free atoms' orbitals, made orthogonal by Löwdin's method, and our own script averages over energy, so counts and shares are approximate.", "A shell's centre is the mean energy of the middle 80% of its filled states, over all its element's atoms, and its marks are the means around their 10% and 90% points. Its count includes its share of the bonds, so a formally empty shell has one too.", "Energies are from the valence-band top, and states are counted down to −12 eV, or −17 for Rb 4p. A shell may have gaps between its marks, so its centre is a mean and needn't be a level. Weight in a distant band can pull a mark far out, and the centre too.", "In reality the 5f states of Cm are much changed by spin–orbit coupling and by correlation, which are left out, so their figures are only a rough guide.", "The shares of the highest filled and the lowest empty state are means over any states that are degenerate with them. Those within 0.3 eV can differ, since a flatter band nearby can outweigh that state.", "The rest of the states lies in shells that aren't named, such as most elements' outer s, or in no orbital, as between the atoms. Most metals' empty p shells aren't projected on, so their neighbours' counts and shares take in part of that weight.", "The d shell of Cm is wide enough to take in part of the neighbours' states, so its weight in the filled states can be too high.", "These states are calculated without spin–orbit coupling, which would split Rb 4p.", "The remaining notes are on the crystal's structure and ground state.", "Nearly all the compounds of Cm from which the hull is built are copies of like elements' compounds, so a missing competing phase is likelier than usual.", "The gap in r²SCAN is typically 20 to 30% too narrow, by our tests.", "With spin–orbit coupling a gap in r²SCAN is usually too narrow, so it needn't be nearer the real one than the gap without.", "r²SCAN can choose the wrong magnetic order, or give one to a crystal that really has none."], "caution": "Some of these results are doubtful; see the notes after them.", "values": {"filled_shells": {"Rb 4p": {"electrons_per_atom": 6.0, "centre_eV": -8.8, "lower_mark_eV": -9.0, "upper_mark_eV": -8.5}, "Cm 6d": {"electrons_per_atom": 1.1, "centre_eV": -4.18, "lower_mark_eV": -6.5, "upper_mark_eV": -1.6}, "Cm 5f": {"electrons_per_atom": 7.1, "centre_eV": -0.32, "lower_mark_eV": -1.6, "upper_mark_eV": -0.1}, "P 3p": {"electrons_per_atom": 1.1, "centre_eV": -6.32, "lower_mark_eV": -10.7, "upper_mark_eV": -2.5}, "O 2p": {"electrons_per_atom": 5.0, "centre_eV": -3.44, "lower_mark_eV": -7.7, "upper_mark_eV": -1.2}}, "shares_within_0.3_eV_of_the_valence_band_top_percent": {"Cm 5f": 83, "O 2p": 15, "the rest": 1}, "shares_within_0.3_eV_of_the_conduction_band_bottom_percent": {"Cm 5f": 97, "O 2p": 1, "the rest": 1}, "shares_of_the_highest_filled_state_percent": {"Cm 5f": 77, "O 2p": 20, "Cm 6d": 1, "the rest": 1}, "shares_of_the_lowest_empty_state_percent": {"Cm 5f": 98, "O 2p": 1, "the rest": 1}, "other_spins_edge_below_the_valence_band_top_eV": 0.64, "other_spins_edge_above_the_conduction_band_bottom_eV": 0.59, "top_and_bottom_have_opposite_spins": true}, "structure": {"cell": {"a": 7.89, "b": 12.768, "c": 10.649, "beta": 110.99}, "sites": [["Rb", "4e", 0, 0.1862, 0.25], ["Cm", "4e", 0, 0.8783, 0.25], ["P", "8f", 0.0391, 0.3334, 0.9924], ["P", "8f", 0.2169, 0.4771, 0.4405], ["O", "8f", 0.0624, 0.2519, 0.6063], ["O", "8f", 0.0679, 0.431, 0.9091], ["O", "8f", 0.0977, 0.3754, 0.4374], ["O", "8f", 0.1479, 0.0085, 0.4209], ["O", "8f", 0.2072, 0.3034, 0.1056], ["O", "8f", 0.2236, 0.0319, 0.6761]], "relaxed_in": "r²SCAN", "starting_structure": "a guess, made by putting other elements into another crystal's structure, with its cell estimated from like compounds, by learned potentials and a fit to DFT's volumes"}, "ground_state": {"method": "r²SCAN", "program": "our DFT code", "energy_above_hull_meV_per_atom": 5, "magnetic_order": "ferromagnetic", "kind_of_order_is_decided_in_this_method": false}, "notes_on_the_results": {"notes": ["What a shell has below the lowest energy that is counted, as in the 2s bands of N, O and F, is left out, so its count can be short. That limit may run through a band here, so the marks and centres of P 3p may depend on it.", "The highest energy at which Rb 4p holds most of the states is −8.73 eV, with no empty range between that and the next filled states.", "The remaining notes are on the crystal's structure and ground state.", "The crystal lies 5 meV per atom above another structure of this formula, one built by analogy with a form of RbNdP₄O₁₂, in space group P2_1/c.", "The magnetic order is undecided, since the lowest states are too close to rank with confidence.", "The gap depends on the order: in r²SCAN and on the same k-points, another state, with opposed spins and no net moment, has a gap that is 0.05 eV wider."]}, "run_times": {"this_property": ["Our DFT code, r²SCAN single point with density of states (36 atoms, 48 k-points, 486-point k-mesh for the density of states, spin-polarised): 9.6 min on 16 vCPUs (Intel Xeon)."]}}